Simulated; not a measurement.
{"property": "cleavage with guests", "host": "Al", "host_structure": "fcc", "plane": "(1 1 1)", "guest": "H between sites", "coverage": "14.52 per nm², which is 1 in 1 of the plane's own cells", "series": ["The cleavage of fcc Al on (1 1 1), with guests between sites, 1 in 1 cell", "The cleavage of fcc Al on (1 1 1), with H between sites"], "definition": "The guests lie in an ordered sheet at the cut. The work of separation is the energy to part the crystal at a cut, per unit area, and so is the sum of the two new faces' energies. The rigid one moves the two sides apart with no atom relaxed, and the traction is its slope with the opening. The relaxed work's change for each guest is the guest's energy on the new face less that in the crystal, which is the segregation energy in Rice and Wang's theory of embrittlement. A negative one weakens the crystal. The number of guests is fixed, as in a fast fracture, and every cell is neutral. The relaxed work takes them from their lowest form in the crystal to their lowest on a face, and the rigid one parts the crystal as it has relaxed around them. The rigid values are those of one cut. The cut one layer further along, or one that leaves the guests on the other half, can be weaker. Other defects of the same atoms in the crystal, such as a guest on a host atom's site, with that atom pushed out, weren't searched, and may be lower. The z axis is the plane's normal, so a slab's upper face is (1 1 1).", "method": "r²SCAN in VASP 6.6.1 (a patched build), on 7 sites that are 16.1 Å thick, in a cell of 2.82 × 2.82 Å at 60°, with about 12.5 Å of vacuum once they're apart. The learned potential PET-MAD ranked the plane's cuts, of which r²SCAN's lowest was taken, and searched the clean faces for a reconstruction in this cell. It then relaxed the guest from a grid over the faces and from just under them, and from the crystal's empty spheres near the cut, in 147 relaxations. r²SCAN relaxed the lowest forms, and every value and structure here is DFT's. In the crystal the plane's lattice was held, and the cell's lean and height relaxed on the coarser mesh, so the traction at no opening isn't quite zero. The search held that lean, so it may have missed a lower form that needs a slide. The guest was given no moment of its own in its relaxations. Proposed forms in which a layer peels off, or a whole dense plane of a clean face slides onto other sites, were left out, since in a metastable crystal they begin another phase. The slab's middle, with 1 of its atoms, was held as in the crystal. The rest was relaxed on 192 k-points, and the energy is on 484 k-points, with Methfessel–Paxton smearing of 0.4 eV and, where its faces differ, a dipole correction. A relaxation had that only if the slab has a gap and its two vacuum levels differ by over 1 eV. The closed cell has the same points in the plane, and its cut was opened by lengthening its third vector, with fewer points along that as it opens, which can move the curve's tail by up to 3% of the work. All values are from plane waves to 600 eV and the PAW datasets Al and H_GW. Stresses were corrected for the basis's Pulay stress. The clean cells were run without spin. PBEsol, RPBE and r²SCAN+rVV10 repeated the key energies, and the traction at r²SCAN's peak, as single points on its structures, strained to their own lattices, but for r²SCAN+rVV10, which is on r²SCAN's. The other functionals had the starting moments of r²SCAN's magnetic states, and tried no others. Bader's charges are from critic2. Neighbours are listed out to 3.44 Å, or to 1.22 times the nearest one's distance if that is more, and gaps are those on the k-mesh. There is no spin–orbit coupling, zero-point motion or temperature.", "known_errors": "On the cases calculated so far, the main method passed its check against published measurements, most of them taken from abstracts or at second hand: against hydrogen's measured heats of adsorption on metals, less those of solution, the sign was right in 16 of 16. The size was off by 27% (0.19 eV) at the median of 16, and typically 1.3 times the measured one, and the order was right in 96% of the pairs whose measurements differ by over 30%. In a few tests, a finer k-mesh, a thicker slab or single points in a second code, our DFT code, moved a guest's change in the relaxed work by about 0.01 eV, or under 1% of its cell's work. A harder search of 9 random cases moved none by over 0.01 eV. Those forms are included, but a face, or a guest on a site, may have a lower one too. The changes in the rigid work and the traction depend far more on the guest's form, and on how it lies to the cut: with N in AlN, two equally low forms give the first as 0.0 and −1.0 eV. ", "change_in_the_relaxed_work_eV_per_guest": {"r2SCAN": -0.25, "PBEsol": -0.31, "RPBE": -0.22, "r2SCAN+rVV10": -0.27}, "agreement_on_that_change": "The methods agree on the sign. They span 0.09 eV, or 34% of their mean size.", "change_in_the_relaxed_work_percent": {"r2SCAN": -31.2, "PBEsol": -36.4, "RPBE": -33.0, "r2SCAN+rVV10": -28.7}, "relaxed_work_of_separation_J_per_m2": {"with_guests": {"r2SCAN": 1.3, "PBEsol": 1.243, "RPBE": 1.014, "r2SCAN+rVV10": 1.572}, "clean": {"r2SCAN": 1.89, "PBEsol": 1.954, "RPBE": 1.514, "r2SCAN+rVV10": 2.2}}, "peak_traction_GPa": {"clean": {"r2SCAN": 13.6, "PBEsol": 12.1, "RPBE": 10.8, "r2SCAN+rVV10": 14.0}}, "cut": {"bonds_broken_in_the_cell": "3 Al–Al of 2.82 Å", "outermost_atoms": "1 Al on both faces", "gap_between_its_atomic_planes_ang": 2.3}, "perfect_crystal_r2SCAN": {"space_group": "Fm-3m (225)", "conventional_cell_to_which_the_indices_refer": {"a_ang": 3.988}, "atoms": [{"element": "Al", "neighbours_ang": "12 Al at 2.820", "bader_charge_e": 0.0}]}, "guest_in_the_crystal_r2SCAN": {"distance_from_the_cut's_middle_ang": 0.0, "neighbours_ang": "2 Al at 1.769, 6 H at 2.820, 4 Al at 3.311, 4 Al at 3.329, 4 Al at 3.346", "bader_charge_e": -0.76, "expansion_along_the_normal_on_the_coarser_mesh_ang": 1.33, "slide_of_the_two_halves_past_each_other_ang": 1.56, "starts_on_the_coarser_mesh": [{"start": "one of the search's", "ended": "as the one given"}, {"start": "one of the search's", "energy_eV": 0.0}, {"start": "a shake of the best", "energy_eV": 0.0}], "structure": {"cell_ang": [[2.82, 0.0, 0.0], [1.41, 2.442, 0.0], [-0.056, 0.033, 17.447]], "atoms_ang": ["Al 2.145 0.577 1.733", "Al 3.550 1.395 4.072", "Al 4.960 2.208 6.383", "Al 6.368 3.024 8.688", "Al 7.775 3.839 10.994", "Al 9.186 4.653 13.305", "Al 10.590 5.470 15.644", "H 6.340 3.040 17.412"]}}, "guest_on_a_face_r2SCAN": {"face": "upper", "height_over_the_host's_outermost_atom_ang": 1.01, "neighbours_ang": "3 Al at 1.918, 6 H at 2.820, 3 Al at 3.411", "bader_charge_e": -0.94, "work_function_eV": {"upper_face": 3.65, "lower_face": 4.11}, "starts_on_the_coarser_mesh": [{"start": "one of the search's", "ended": "as the one given"}, {"start": "one of the search's", "energy_eV": 0.0}, {"start": "one of the search's", "energy_eV": 0.1, "face": "upper", "height_over_the_host's_outermost_atom_ang": 1.54, "neighbours_ang": "1 Al at 1.603, 6 H at 2.820, 1 Al at 2.896, 1 Al at 2.907, 1 Al at 3.235, 1 Al at 3.253"}, {"start": "one of the search's", "energy_eV": 0.07, "outer_plane_slid_by_ang": 1.63, "face": "upper", "height_over_the_host's_outermost_atom_ang": -1.72, "neighbours_ang": "1 Al at 1.724, 1 Al at 1.786, 6 H at 2.820, 6 Al at 3.305, 6 Al at 3.338"}, {"start": "a shake of the best", "energy_eV": 0.0}], "structure": {"cell_ang": [[2.82, 0.0, 0.0], [1.41, 2.442, 0.0], [0.0, 0.0, 26.3]], "atoms_ang": ["Al 1.410 0.819 6.216", "Al 2.819 1.631 8.538", "Al 4.229 2.445 10.847", "Al 5.640 3.256 13.158", "Al 7.049 4.071 15.464", "Al 8.454 4.887 17.789", "Al 9.861 5.702 20.016", "H 2.806 1.635 21.031"]}}, "clean_slab_r2SCAN": {"work_function_eV": 4.08, "largest_move_from_the_crystal's_sites_ang": 0.04}, "rigid_opening_clean_r2SCAN": {"columns": ["opening_ang", "energy_J_per_m2", "traction_GPa"], "rows": ["0 | 0.0 | 0.33", "0.25 | 0.172 | 11.3", "0.45 | 0.428 | 13.6", "0.65 | 0.695 | 12.9", "0.9 | 0.986 | 10.3", "1.4 | 1.387 | 5.84", "2.2 | 1.692 | 2.42", "apart | 1.892 | –"]}, "run_times": ["r²SCAN relaxation of the crystal, in VASP (1 atoms): 97 s on 16 vCPUs (AMD EPYC).", "a search of cuts and their faces on the learned potential PET-MAD (7 atoms): 77 s on 16 vCPUs (AMD EPYC).", "r²SCAN relaxation of a slab, in VASP, 6 runs (7 to 8 atoms): 43 to 507 s each on 16 vCPUs (AMD EPYC, Intel Xeon).", "r²SCAN relaxation of a slab, from a shake, in VASP, 3 runs (7 to 8 atoms): 194 to 317 s each on 16 vCPUs (AMD EPYC).", "a search of faces in a wider cell on the learned potential PET-MAD (7 atoms): 56 s on 16 vCPUs (AMD EPYC).", "a search of a guest's sites on the learned potential PET-MAD (7 atoms): 40 s on 16 vCPUs (AMD EPYC).", "r²SCAN single point of the closed cell, in VASP, 3 runs (7 to 8 atoms): 52 to 274 s each on 16 vCPUs (AMD EPYC).", "r²SCAN single point of a slab, in VASP, 4 runs (7 to 8 atoms): 98 to 282 s each on 16 vCPUs (AMD EPYC).", "r²SCAN single point of a partly opened cut, in VASP, 13 runs (7 to 8 atoms): 59 to 299 s each on 16 vCPUs (AMD EPYC, Intel Xeon).", "PBEsol relaxation of the crystal, in VASP (1 atoms): 20 s on 16 vCPUs (AMD EPYC).", "PBEsol single point of the closed cell, in VASP, 2 runs (7 to 8 atoms): 28 to 67 s each on 16 vCPUs (Intel Xeon).", "PBEsol single point of a slab, in VASP, 4 runs (7 to 8 atoms): 22 to 80 s each on 16 vCPUs (AMD EPYC, Intel Xeon).", "PBEsol single point of a partly opened cut, in VASP, 2 runs (7 to 8 atoms): 44 to 80 s each on 16 vCPUs (AMD EPYC).", "RPBE relaxation of the crystal, in VASP (1 atoms): 23 s on 16 vCPUs (AMD EPYC).", "RPBE single point of the closed cell, in VASP, 2 runs (7 to 8 atoms): 25 to 94 s each on 16 vCPUs (AMD EPYC).", "RPBE single point of a slab, in VASP, 4 runs (7 to 8 atoms): 18 to 84 s each on 16 vCPUs (AMD EPYC).", "RPBE single point of a partly opened cut, in VASP, 2 runs (7 to 8 atoms): 40 to 98 s each on 16 vCPUs (AMD EPYC).", "r²SCAN+rVV10 single point of the closed cell, in VASP, 2 runs (7 to 8 atoms): 105 to 164 s each on 16 vCPUs (AMD EPYC).", "r²SCAN+rVV10 single point of a slab, in VASP, 4 runs (7 to 8 atoms): 72 to 352 s each on 16 vCPUs (AMD EPYC, Intel Xeon).", "r²SCAN+rVV10 single point of a partly opened cut, in VASP, 2 runs (7 to 8 atoms): 164 to 256 s each on 16 vCPUs (AMD EPYC, Intel Xeon).", "a search of a guest's sites under the faces on the learned potential PET-MAD (7 atoms): 38 s on 16 vCPUs (Intel Xeon).", "a search of a guest's sites in the crystal on the learned potential PET-MAD (7 atoms): 53 s on 16 vCPUs (Intel Xeon).", "r²SCAN relaxation of the crystal with its guest, in VASP, 2 runs (8 atoms): 274 to 904 s each on 16 vCPUs (AMD EPYC).", "r²SCAN relaxation of the crystal with its guest, from a shake, in VASP (8 atoms): 456 s on 16 vCPUs (AMD EPYC)."]}